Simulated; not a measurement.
{"subject": "Diffusion of N as an interstitial along the coincidence interface of C54 TiSi2(001) with N-terminated wurtzite AlN(000-1)", "series": ["Interstitials diffusing along the coincidence interface of C54 TiSi2(001) with N-terminated wurtzite AlN(000-1), in which the moving element changes", "Diffusion of N as an interstitial along interfaces of TiSi2 (C54), in which the liner or cap changes"], "method": "Plane-wave PAW r²SCAN, at a cutoff of 510 eV, with no spin–orbit coupling, zero-point energy, tunnelling or entropy. The periodic cell has 153 sites and one defect, 9.5 Å from its images. Its size is fixed, as are the atoms at its second interface, 15.0 Å away through the TiSi2 and 10.1 Å on the other side. The perfect crystal's cell has 96 sites, and meshes that are about as dense. A learned potential proposed the defect's forms and the hops between them, some of several atoms at once, from 4.5 Å into the TiSi2, where heights are negative, to 1.0 Å beyond the interface. The guest wasn't tried on the sites of the AlN or inside that, where it may lie lower. An optimiser of ours then relaxed on r²SCAN's forces the forms that might be lowest, and the forms and saddles of the lowest routes, aiming at 0.03 eV/Å, on 6 k-points and with a Gaussian smearing of 0.25 eV. Those runs had no spin. Hops in which atoms pass from site to site in a ring round the cell, or that take an antisite about half its width from the rest of the defect, were left out. Each relaxed hop was traced from end to end, in steps that move no atom by more than about 1 Å, so a short one may have no points but its ends and its top. No frequencies were calculated. Each energy is a single point on 28 k-points, with a search for lower electronic states, extrapolated from a smearing of 0.15 eV. There the program solves a few k-points and interpolates to the rest, and the search's trials take a coarser mesh. The other methods are such single points on r²SCAN's deciding structures, on 28 k-points, scaled to their own volume of TiSi2: PBEsol (480 eV, lengths × 0.996) and RPBE (480 eV, lengths × 1.0114). Lengths, charges and moments are r²SCAN's. A route is a chain of hops that carries N on without end, at least partly along the named direction, and its migration barrier is its highest point over that defect's lowest form. Each migration barrier counts from the lowest state in its own cell, so where the interface binds the mover it can have a higher one than the crystal and still carry more.", "known_errors": "In random cases without a gap, a second search, twice as hard and on another potential, changed the easiest direction's value by 0.03 eV on average (2% of the mean value), and by over 0.1 eV in 4 of 32, and the other direction's by 0.02 eV on average (1% of the mean value), and by over 0.1 eV in 3 of 32. In tests, mostly of metals' grain boundaries, a new search in a cell of about twice the area changed the easiest direction's value by 0.15 eV on average (8% of the mean value), and by over 0.1 eV in 7 of 12, and the other direction's by 0.13 eV on average (6% of the mean value), and by over 0.1 eV in 3 of 11. One ordered boundary or interface at 0 K isn't a real one, which is more disordered and has many routes.", "lab_check": "This sort missed its lab check, of activation energies along wires' interfaces. Differences between liners or caps were off by 0.39 eV, or 128% of their measured size. Real liners and caps are often amorphous, and ours are crystals.", "clean_interface": {"method": "r²SCAN", "surface_cells_of_wire_and_partner": [4, 9], "angle_between_their_shortest_lattice_vectors_deg": 0.1, "wire_strain_percent": 0, "partner_principal_strains_percent": [2.5, 1.9], "wire_thickness_A": 15.0, "partner_thickness_A": 10.2, "wire_atoms_in_a_full_layer": 12, "wire_atoms_added_at_the_interface": -3, "wires_outer_layers": [{"atoms": 9, "spacing_from_the_partners_first_layer_A": 1.87}], "pairs_across_the_interface": {"Si-Al": {"shortest_A": 2.66, "within_2.78_A": {"pairs_per_nm2": 6.4, "mean_A": 2.73}}, "Si-N": {"shortest_A": 1.81, "within_2.18_A": {"pairs_per_nm2": 7.6, "mean_A": 1.86}}, "Ti-Al": {"shortest_A": 2.98, "within_3.37_A": {"pairs_per_nm2": 11.4, "mean_A": 3.1}}, "Ti-N": {"shortest_A": 2.06, "within_2.77_A": {"pairs_per_nm2": 3.8, "mean_A": 2.1}}}, "work_of_parting_one_layer_within_the_wire_J_m2": 2.98, "found_by": "learned potentials' searches over translations and the number of the wire's formula units, with the lowest forms relaxed in r²SCAN. The orientation and termination were chosen, and the interface was kept sharp.", "antisites": "Unlike atoms of the wire have changed places beside the clean interface, so some may lie on the other element's sites. Sites here are named by their atoms in the clean cell. So a guest or vacancy in such an atom's place is really on the other sublattice, and its binding includes that antisite's removal, while the other element in its place restores the crystal's order."}, "in_the_perfect_crystal": [{"defect": "N as an interstitial", "searched": {"PET-MAD": {"starts": 41, "forms": 6, "paths": 241}, "r²SCAN": {"forms": 4, "paths": 4, "further_tops_looked_at": 47}}, "forms": [{"form": "A", "N": {"neighbours_A": {"Si": [1.74, 1.74], "Ti": [1.88]}, "next_atom_beyond_those_A": 2.3, "Voronoi_volume_A3": 9.1, "Bader_charge_e": -2.22}, "over_the_lowest_form_eV": {"r²SCAN": 0.0}}, {"form": "B", "N": {"neighbours_A": {"Si": [1.81, 1.84, 1.91], "Ti": [1.89]}, "next_atom_beyond_those_A": 2.32, "Voronoi_volume_A3": 8.7, "Bader_charge_e": -2.31}, "over_the_lowest_form_eV": {"r²SCAN": 0.62}}, {"form": "C", "N": {"neighbours_A": {"Si": [1.76, 1.84], "Ti": [1.87, 2.02]}, "next_atom_beyond_those_A": 2.55, "Voronoi_volume_A3": 9.0, "Bader_charge_e": -2.11}, "over_the_lowest_form_eV": {"r²SCAN": 0.73}}], "main_hops": [{"hop": 1, "between_forms": ["B", "C"], "atoms_that_move_A": [["N", 0.44]], "N_at_the_top": {"neighbours_A": {"Si": [1.76, 1.84], "Ti": [1.87, 2.02]}, "next_atom_beyond_those_A": 2.55, "Voronoi_volume_A3": 9.0, "Bader_charge_e": -2.11}, "top": "Its higher end, as no barrier was found between the two.", "top_over_its_two_ends_eV": {"r²SCAN": [0.11, 0.0]}, "top_over_the_lowest_form_eV": {"r²SCAN": 0.73}}, {"hop": 2, "between_forms": ["B", "B"], "atoms_that_move_A": [["N", 2.49]], "N_at_the_top": {"neighbours_A": {"Si": [1.69, 1.71]}, "next_atom_beyond_those_A": 2.15, "Voronoi_volume_A3": 9.5, "Bader_charge_e": -2.22}, "top_over_its_two_ends_eV": {"r²SCAN": [0.28, 0.28]}, "top_over_the_lowest_form_eV": {"r²SCAN": 0.91}}, {"hop": 3, "between_forms": ["B", "C"], "atoms_that_move_A": [["N", 1.72]], "N_at_the_top": {"neighbours_A": {"Si": [1.71, 1.96], "Ti": [1.84]}, "next_atom_beyond_those_A": 2.33, "Voronoi_volume_A3": 9.3, "Bader_charge_e": -2.02}, "top_over_its_two_ends_eV": {"r²SCAN": [0.31, 0.2]}, "top_over_the_lowest_form_eV": {"r²SCAN": 0.93}}], "lowest_route_in_any_direction": {"hops_in_a_repeat": 6, "repeat_A": 5.92, "highest_hop": 3, "migration_barrier_eV": {"r²SCAN": 0.93, "PBEsol": 0.81, "RPBE": 0.82}}}], "at_the_interface": [{"defect": "N as an interstitial", "searched": {"PET-MAD": {"starts": 224, "forms": 74, "paths": 380}, "r²SCAN": {"forms": 17, "paths": 17, "further_tops_looked_at": 17}}, "forms": [{"form": "A", "N": {"height_A": -1.07, "neighbours_A": {"Si": [1.73], "Ti": [1.93, 1.96, 2.07]}, "next_atom_beyond_those_A": 2.57, "Voronoi_volume_A3": 10.0, "Bader_charge_e": -1.95}, "over_the_lowest_form_eV": {"r²SCAN": 0.0}}, {"form": "B", "N": {"height_A": -1.57, "neighbours_A": {"Si": [1.77, 1.95], "Ti": [2.1, 2.15, 2.15]}, "next_atom_beyond_those_A": 2.92, "Voronoi_volume_A3": 10.2, "Bader_charge_e": -2.14}, "over_the_lowest_form_eV": {"r²SCAN": 0.04}}, {"form": "C", "N": {"height_A": -2.06, "neighbours_A": {"Si": [1.78, 1.82, 1.88], "Ti": [2.06]}, "next_atom_beyond_those_A": 3.07, "Voronoi_volume_A3": 11.4, "Bader_charge_e": -2.34}, "over_the_lowest_form_eV": {"r²SCAN": 0.06}}, {"form": "D", "N": {"height_A": -1.26, "neighbours_A": {"Si": [1.76, 1.78], "Ti": [2.04, 2.09]}, "next_atom_beyond_those_A": 2.74, "Voronoi_volume_A3": 10.9, "Bader_charge_e": -2.14}, "over_the_lowest_form_eV": {"r²SCAN": 0.4}}, {"form": "E", "N": {"height_A": -1.58, "neighbours_A": {"Si": [1.77, 1.92], "Ti": [2.11, 2.14, 2.2]}, "next_atom_beyond_those_A": 2.94, "Voronoi_volume_A3": 10.3, "Bader_charge_e": -2.16}, "atoms_between_sites": ["N", "Si"], "host_atoms_well_off_their_sites": 1, "over_the_lowest_form_eV": {"r²SCAN": 0.42}}, {"form": "F", "N": {"height_A": -1.6, "neighbours_A": {"Si": [1.77, 1.9], "Ti": [2.09, 2.15, 2.18]}, "next_atom_beyond_those_A": 2.96, "Voronoi_volume_A3": 10.3, "Bader_charge_e": -2.17}, "atoms_between_sites": ["N", "Si"], "host_atoms_well_off_their_sites": 1, "over_the_lowest_form_eV": {"r²SCAN": 0.46}}, {"form": "G", "N": {"height_A": -1.18, "neighbours_A": {"Si": [1.76, 1.77], "Ti": [2.01, 2.13]}, "next_atom_beyond_those_A": 2.69, "Voronoi_volume_A3": 10.7, "Bader_charge_e": -2.16}, "over_the_lowest_form_eV": {"r²SCAN": 0.46}}, {"form": "H", "N": {"height_A": -1.17, "neighbours_A": {"Si": [1.77, 1.77], "Ti": [2.0, 2.02]}, "next_atom_beyond_those_A": 2.67, "Voronoi_volume_A3": 10.7, "Bader_charge_e": -2.15}, "over_the_lowest_form_eV": {"r²SCAN": 0.47}}, {"form": "I", "N": {"height_A": -1.16, "neighbours_A": {"Si": [1.73, 1.75], "Ti": [1.99]}, "next_atom_beyond_those_A": 2.32, "Voronoi_volume_A3": 10.4, "Bader_charge_e": -2.18}, "atoms_between_sites": ["N", "Si"], "over_the_lowest_form_eV": {"r²SCAN": 0.7}}], "main_hops": [{"hop": 1, "between_forms": ["I", "C"], "atoms_that_move_A": [["N", 1.84]], "N_at_the_top": {"height_A": -1.6, "neighbours_A": {"Si": [1.73, 1.77]}, "next_atom_beyond_those_A": 2.18, "Voronoi_volume_A3": 11.9, "Bader_charge_e": -2.22}, "top_over_its_two_ends_eV": {"r²SCAN": [0.68, 1.32]}, "top_over_the_lowest_form_eV": {"r²SCAN": 1.38}}, {"hop": 2, "between_forms": ["E", "H"], "atoms_that_move_A": [["N", 1.87]], "N_at_the_top": {"height_A": -1.28, "neighbours_A": {"Si": [1.72], "Ti": [1.86, 1.95]}, "next_atom_beyond_those_A": 2.58, "Voronoi_volume_A3": 12.0, "Bader_charge_e": -1.8}, "top_over_its_two_ends_eV": {"r²SCAN": [0.99, 0.93]}, "top_over_the_lowest_form_eV": {"r²SCAN": 1.41}}, {"hop": 3, "between_forms": ["G", "F"], "atoms_that_move_A": [["N", 2.27]], "N_at_the_top": {"height_A": -1.49, "neighbours_A": {"Si": [1.76, 1.96], "Ti": [1.87, 2.15]}, "next_atom_beyond_those_A": 2.83, "Voronoi_volume_A3": 10.6, "Bader_charge_e": -2.04}, "top_over_its_two_ends_eV": {"r²SCAN": [1.05, 1.06]}, "top_over_the_lowest_form_eV": {"r²SCAN": 1.52}}, {"hop": 4, "between_forms": ["D", "E"], "atoms_that_move_A": [["N", 2.29]], "N_at_the_top": {"height_A": -1.46, "neighbours_A": {"Si": [1.71, 1.8], "Ti": [1.84]}, "next_atom_beyond_those_A": 2.72, "Voronoi_volume_A3": 11.2, "Bader_charge_e": -2.12}, "top_over_its_two_ends_eV": {"r²SCAN": [1.32, 1.31]}, "top_over_the_lowest_form_eV": {"r²SCAN": 1.72}}], "lowest_route_along_[110]": {"hops_in_a_repeat": 17, "repeat_A": {"[110]": 14.23, "the normal to [110]": 8.26}, "highest_hop": 4, "migration_barrier_eV": {"r²SCAN": 1.72, "PBEsol": 1.73, "RPBE": 1.53}}, "lowest_route_along_the_normal_to_[110]": {"hops_in_a_repeat": 17, "repeat_A": {"[110]": 14.23, "the normal to [110]": 8.26}, "highest_hop": 4, "migration_barrier_eV": {"r²SCAN": 1.72, "PBEsol": 1.73, "RPBE": 1.53}}}], "result": {"in the perfect crystal": {"migration_barrier_eV": {"r²SCAN": 0.93, "PBEsol": 0.81, "RPBE": 0.82}}, "along [110]": {"migration_barrier_eV": {"r²SCAN": 1.72, "PBEsol": 1.73, "RPBE": 1.53}}, "along the normal to [110]": {"migration_barrier_eV": {"r²SCAN": 1.72, "PBEsol": 1.73, "RPBE": 1.53}}, "segregation_energy_eV_negative_if_bound": {"r²SCAN": -2.16, "PBEsol": -2.12, "RPBE": -1.99}, "easiest_top_over_the_lowest_state_in_the_perfect_crystal_eV": {"r²SCAN": -0.44, "PBEsol": -0.39, "RPBE": -0.46}, "easiest_direction_less_the_perfect_crystal_eV": {"r²SCAN": 0.79, "PBEsol": 0.92, "RPBE": 0.71}, "agreement": "The methods agree on the sign. In r²SCAN, PBEsol and RPBE the migration barrier is higher along the interface. They span 0.21 eV, or 23% of the largest.", "with_the_segregation_energy_counted": {"about": "That difference plus the segregation energy is the change in the activation energy of the flux that this defect carries, while it's dilute and in equilibrium with the perfect crystal. A strongly bound one soon fills its sites, and then gains less. Another defect may carry more.", "easiest_direction_less_the_perfect_crystal_eV": {"r²SCAN": -1.37, "PBEsol": -1.21, "RPBE": -1.28}, "agreement": "The methods agree on the sign. In r²SCAN, PBEsol and RPBE that flux has a lower activation energy along the interface. They span 0.16 eV, or 12% of the largest."}, "log10_rates": {"about": "The common logarithm of (kT/h) exp(−E/kT), per second, with that migration barrier as E. The prefactor is assumed, and entropies and correlation are left out, so it may be off by a few powers of ten. It's for a defect that is already there.", "at_100_C": {"easiest direction": {"r²SCAN": -10.3, "PBEsol": -10.5, "RPBE": -7.8, "spread": 2.7}, "perfect crystal": {"r²SCAN": 0.3, "PBEsol": 2.0, "RPBE": 1.8, "spread": 1.7}}, "at_400_C": {"easiest direction": {"r²SCAN": 0.3, "PBEsol": 0.2, "RPBE": 1.7, "spread": 1.5}, "perfect crystal": {"r²SCAN": 6.2, "PBEsol": 7.1, "RPBE": 7.0, "spread": 0.9}}}}, "structures": {"of": "N as an interstitial, at the interface, relaxed in r²SCAN", "cell_A": [[9.5153, 0.0, 0.0], [4.7153, 8.2648, 0.0], [1.3035, 1.5472, 25.1302]], "interface_at_z_A": 12.57, "symbols": "Ti Si Si Ti Si Si Ti Si Si Ti Si Si N N N N N N N N N Al Al Al Al Al Al Al Al Al Ti Si Si Ti Si Si Ti Si Si Ti Si Si Ti Si Si Ti Si Si Ti Si Si Ti Si Si Ti Si Si Ti Si Si Ti Si Si Ti Si Si Ti Si Si Ti Si Si Ti Si Si Ti Si Si Ti Si Si Ti Si Si Ti Si Si Ti Si Si Ti Si Si Ti Si Ti Si Si Si N N N N N N N N N Al Al Al Al Al Al Al Al Al N N N N N N N N N Al Al Al Al Al Al Al Al Al N N N N N N N N N Al Al Al Al Al Al Al Al Al N", "lowest_form_A": [[10.91, 2.66, 24.01], [6.07, 8.25, 24.02], [8.46, 9.47, 23.87], [6.25, 2.65, 23.95], [11.07, 8.27, 23.99], [13.36, 9.54, 24.12], [13.3, 6.86, 24.0], [3.76, 4.09, 23.59], [6.24, 5.48, 23.87], [8.53, 6.82, 24.01], [8.57, 3.92, 23.98], [10.75, 5.46, 23.88], [9.99, 7.76, 20.85], [8.43, 5.04, 20.83], [6.84, 2.28, 20.96], [6.82, 7.77, 20.88], [5.26, 5.02, 20.75], [3.68, 2.25, 20.75], [13.16, 7.75, 20.98], [11.58, 5.03, 20.73], [10.03, 2.28, 20.96], [10.04, 5.92, 21.36], [8.44, 3.24, 21.49], [11.55, 8.68, 21.51], [6.82, 5.91, 21.4], [5.18, 3.23, 21.4], [8.42, 8.72, 21.41], [13.19, 5.83, 21.39], [11.7, 3.24, 21.38], [14.78, 8.69, 21.55], [13.19, 7.28, 1.09], [6.0, 5.9, 0.98], [1.38, 0.42, 0.94], [8.41, 7.29, 0.93], [10.78, 5.89, 0.98], [6.08, 0.42, 0.99], [10.83, 3.15, 0.84], [3.64, 1.76, 0.89], [3.72, 4.55, 0.94], [6.06, 3.16, 0.95], [8.44, 1.76, 1.0], [8.48, 4.55, 0.95], [6.06, 7.29, 3.1], [6.11, 4.54, 3.1], [8.41, 5.9, 3.09], [10.83, 7.27, 3.1], [10.88, 4.51, 3.05], [3.67, 5.85, 3.14], [3.71, 3.14, 3.06], [3.75, 0.43, 3.06], [6.05, 1.76, 3.09], [8.45, 3.16, 3.1], [8.51, 0.43, 3.14], [1.29, 1.77, 3.06], [4.88, 5.18, 5.26], [7.23, 3.81, 5.23], [7.28, 6.58, 5.22], [9.64, 5.17, 5.19], [2.47, 3.79, 5.19], [12.03, 6.57, 5.23], [2.51, 1.06, 5.21], [9.58, 7.93, 5.19], [4.92, 2.48, 5.22], [7.27, 1.07, 5.22], [4.83, 7.91, 5.24], [9.68, 2.45, 5.21], [7.25, 5.21, 7.38], [7.3, 2.44, 7.34], [9.65, 3.81, 7.35], [12.09, 5.15, 7.33], [2.58, 2.49, 7.35], [4.86, 3.73, 7.4], [4.86, 1.04, 7.31], [9.64, 6.57, 7.29], [12.03, 7.93, 7.33], [9.68, 1.04, 7.35], [4.89, 6.58, 7.41], [7.2, 7.91, 7.35], [6.22, 3.19, 9.57], [8.46, 1.7, 9.39], [8.55, 4.61, 9.45], [10.79, 3.05, 9.54], [3.57, 1.64, 9.49], [3.77, 4.2, 10.07], [8.42, 7.26, 9.5], [10.88, 5.83, 9.3], [10.78, 8.57, 9.32], [13.18, 7.26, 9.58], [6.06, 5.95, 9.59], [6.05, 8.54, 9.57], [8.51, 3.2, 11.53], [4.98, 2.76, 11.81], [9.61, 0.82, 11.58], [11.71, 8.95, 11.55], [9.01, 8.7, 11.67], [9.92, 5.94, 11.52], [11.43, 3.79, 11.8], [12.58, 6.02, 11.72], [7.4, 5.71, 11.57], [9.98, 6.02, 13.66], [8.46, 3.23, 13.63], [11.61, 8.76, 13.61], [6.8, 5.96, 13.35], [5.16, 3.22, 13.55], [8.4, 8.73, 13.46], [3.63, 6.01, 13.47], [2.08, 3.27, 13.54], [5.26, 8.74, 13.38], [10.03, 7.84, 14.07], [8.43, 5.05, 14.03], [6.87, 2.33, 14.05], [6.82, 7.79, 13.94], [5.22, 5.08, 13.98], [3.6, 2.28, 14.1], [13.19, 7.85, 14.04], [11.54, 5.12, 14.11], [10.01, 2.3, 14.06], [9.99, 7.84, 15.97], [8.39, 5.06, 15.95], [6.83, 2.31, 15.96], [6.81, 7.8, 15.87], [5.24, 5.06, 15.89], [3.65, 2.28, 15.97], [13.19, 7.81, 15.94], [11.6, 5.06, 15.99], [10.03, 2.27, 15.95], [9.98, 5.99, 16.46], [8.42, 3.21, 16.49], [11.58, 8.74, 16.5], [6.82, 5.98, 16.48], [5.26, 3.22, 16.48], [8.39, 8.7, 16.5], [3.67, 5.99, 16.5], [2.07, 3.21, 16.52], [5.24, 8.72, 16.53], [9.99, 5.97, 18.36], [8.44, 3.19, 18.42], [11.59, 8.72, 18.43], [6.83, 5.97, 18.37], [5.27, 3.2, 18.37], [8.39, 8.7, 18.39], [13.18, 5.98, 18.38], [11.59, 3.2, 18.39], [14.75, 8.71, 18.44], [9.99, 7.79, 18.94], [8.42, 5.04, 18.92], [6.85, 2.29, 18.99], [6.82, 7.79, 18.98], [5.25, 5.04, 18.9], [3.67, 2.27, 18.89], [13.17, 7.79, 19.02], [11.58, 5.05, 18.87], [10.02, 2.28, 19.01], [6.67, 2.61, 11.5]], "top_of_the_easiest_route_A": [[10.91, 2.66, 24.01], [6.07, 8.25, 24.02], [8.46, 9.47, 23.87], [6.25, 2.65, 23.95], [11.07, 8.27, 23.99], [13.36, 9.54, 24.12], [13.3, 6.86, 24.0], [3.76, 4.09, 23.59], [6.24, 5.48, 23.87], [8.53, 6.82, 24.01], [8.57, 3.92, 23.98], [10.75, 5.46, 23.88], [9.99, 7.76, 20.85], [8.43, 5.04, 20.83], [6.84, 2.28, 20.96], [6.82, 7.77, 20.88], [5.26, 5.02, 20.75], [3.68, 2.25, 20.75], [13.16, 7.75, 20.98], [11.58, 5.03, 20.73], [10.03, 2.28, 20.96], [10.04, 5.92, 21.36], [8.44, 3.24, 21.49], [11.55, 8.68, 21.51], [6.82, 5.91, 21.4], [5.18, 3.23, 21.4], [8.42, 8.72, 21.41], [13.19, 5.83, 21.39], [11.7, 3.24, 21.38], [14.78, 8.69, 21.55], [13.16, 7.26, 1.08], [5.98, 5.88, 0.98], [1.36, 0.4, 0.95], [8.39, 7.27, 0.93], [10.76, 5.88, 0.98], [6.07, 0.39, 0.99], [10.81, 3.14, 0.84], [3.61, 1.75, 0.88], [3.7, 4.53, 0.94], [6.04, 3.14, 0.95], [8.41, 1.74, 1.0], [8.46, 4.53, 0.96], [6.0, 7.27, 3.1], [6.06, 4.52, 3.1], [8.35, 5.88, 3.08], [10.77, 7.25, 3.11], [10.82, 4.48, 3.06], [3.61, 5.83, 3.13], [3.66, 3.11, 3.07], [3.7, 0.41, 3.06], [6.0, 1.74, 3.1], [8.4, 3.14, 3.1], [8.44, 0.41, 3.14], [1.24, 1.75, 3.05], [4.81, 5.15, 5.24], [7.16, 3.78, 5.23], [7.21, 6.55, 5.23], [9.57, 5.15, 5.18], [2.4, 3.75, 5.2], [11.97, 6.55, 5.23], [2.45, 1.03, 5.2], [9.5, 7.91, 5.2], [4.86, 2.43, 5.24], [7.2, 1.03, 5.23], [4.76, 7.91, 5.23], [9.61, 2.4, 5.2], [7.15, 5.16, 7.4], [7.2, 2.4, 7.37], [9.57, 3.73, 7.3], [11.99, 5.11, 7.33], [2.49, 2.44, 7.37], [4.74, 3.72, 7.37], [4.77, 1.01, 7.36], [9.54, 6.54, 7.28], [11.91, 7.9, 7.36], [9.57, 1.03, 7.36], [4.78, 6.57, 7.37], [7.08, 7.88, 7.33], [6.06, 3.17, 9.5], [8.25, 1.64, 9.46], [8.5, 4.57, 9.47], [10.64, 2.99, 9.53], [3.5, 1.68, 9.56], [3.7, 4.28, 9.87], [8.32, 7.28, 9.46], [10.73, 5.74, 9.28], [10.66, 8.47, 9.45], [13.04, 7.22, 9.57], [5.83, 5.95, 9.49], [6.0, 8.55, 9.52], [8.47, 2.98, 11.63], [5.49, 2.61, 11.8], [9.62, 0.67, 11.55], [11.76, 8.88, 11.62], [9.05, 8.76, 11.71], [10.12, 6.42, 11.48], [11.45, 3.87, 11.71], [12.65, 5.98, 11.72], [7.12, 6.12, 11.53], [9.98, 6.04, 13.59], [8.51, 3.23, 13.62], [11.68, 8.71, 13.7], [6.86, 6.02, 13.33], [5.28, 3.22, 13.51], [8.43, 8.79, 13.48], [3.7, 5.99, 13.47], [2.12, 3.3, 13.46], [5.31, 8.74, 13.39], [10.05, 7.85, 14.06], [8.46, 5.07, 14.04], [6.93, 2.28, 14.08], [6.87, 7.84, 13.98], [5.28, 5.07, 13.97], [3.68, 2.34, 14.04], [13.26, 7.83, 14.06], [11.57, 5.14, 14.07], [10.09, 2.3, 14.04], [10.02, 7.84, 15.97], [8.42, 5.06, 15.94], [6.88, 2.31, 15.97], [6.85, 7.81, 15.89], [5.29, 5.06, 15.88], [3.69, 2.31, 15.93], [13.24, 7.8, 15.96], [11.62, 5.07, 15.96], [10.07, 2.28, 15.94], [10.01, 6.0, 16.47], [8.46, 3.21, 16.5], [11.62, 8.73, 16.49], [6.86, 5.98, 16.49], [5.3, 3.22, 16.48], [8.43, 8.73, 16.49], [3.7, 5.98, 16.49], [2.11, 3.22, 16.5], [5.28, 8.72, 16.54], [10.01, 5.97, 18.36], [8.46, 3.2, 18.42], [11.61, 8.72, 18.43], [6.85, 5.97, 18.37], [5.29, 3.2, 18.37], [8.41, 8.71, 18.38], [13.2, 5.98, 18.38], [11.61, 3.2, 18.38], [14.77, 8.72, 18.44], [10.01, 7.8, 18.94], [8.44, 5.04, 18.93], [6.87, 2.28, 18.99], [6.84, 7.79, 18.98], [5.27, 5.04, 18.9], [3.69, 2.28, 18.9], [13.19, 7.79, 19.02], [11.6, 5.05, 18.87], [10.04, 2.29, 19.01], [7.75, 4.59, 11.1]]}, "run_times": ["search for forms and paths on the learned potential PET-MAD (154 atoms): 2,904 s on 16 vCPUs (AMD EPYC).", "r²SCAN relaxations of forms, paths and saddles in the DFT code, 13 runs (154 atoms): 10 to 307 s each on one H100.", "force constants on the learned potential PET-MAD, from which DFT's optimiser starts, 8 runs (154 atoms): 73 to 181 s each on 8 vCPUs (AMD EPYC, Intel Xeon).", "search for forms and paths on the learned potential PET-MAD, 22 runs (97 to 154 atoms): 2 to 1,596 s each on 8 vCPUs (AMD EPYC, Intel Xeon).", "r²SCAN single point, with a search for lower electronic states, in the DFT code, 14 runs (153 to 154 atoms): 44 to 59 s each on one H100.", "PBEsol stresses of the perfect crystal, for its lattice, in the DFT code (6 atoms): 76 s on 16 vCPUs (AMD EPYC).", "PBEsol single point, with a search for lower electronic states, in the DFT code, 4 runs (153 to 154 atoms): 23 to 25 s each on one H100.", "RPBE stresses of the perfect crystal, for its lattice, in the DFT code (6 atoms): 59 s on 16 vCPUs (AMD EPYC).", "RPBE single point, with a search for lower electronic states, in the DFT code, 4 runs (153 to 154 atoms): 20 to 31 s each on one H100.", "r²SCAN relaxations of forms, paths and saddles in the DFT code, 20 runs (97 atoms): 70 to 2,055 s each on 8 vCPUs (AMD EPYC, Intel Xeon).", "r²SCAN single point, with a search for lower electronic states, in the DFT code, 7 runs (96 to 97 atoms): 402 to 1,442 s each on 8 vCPUs (AMD EPYC, Intel Xeon).", "PBEsol single point, with a search for lower electronic states, in the DFT code, 4 runs (96 to 97 atoms): 216 to 330 s each on 8 vCPUs (AMD EPYC, AMD EPYC 9755, Intel Xeon).", "RPBE single point, with a search for lower electronic states, in the DFT code, 4 runs (96 to 97 atoms): 206 to 350 s each on 8 vCPUs (AMD EPYC, Intel Xeon)."]}